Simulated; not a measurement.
{"property": "how strain changes a point defect's energies", "host": "monoclinic HfO2", "formula": "HfO2", "defect": "N on a site of O paired with an interstitial Li", "symbol": "N_O–Li_i", "method": "Plane-wave PAW DFT, in a supercell of 144 sites with one k-point away from Γ, Gaussian smearing of 0.01 eV and no symmetry, at 0 K and without vibrations, dispersion or spin–orbit coupling. Each charge starts from its own lowest site, structure and spin, which a search of many sites, rebonded shapes and random moves had found in r²SCAN and HSE06, without strain and with an older build. HSE06 relaxed the atoms to 0.005 eV/Å without strain, and to 0.01 at each strain of the series. DD-r²SCAN and r²SCAN each moved the atoms again, without strain. Each method has its own lattice and elastic constants, and its cutoff's middle is 510 eV in HSE06, 570 eV in DD-r²SCAN and 570 eV in r²SCAN. DD-r²SCAN is a dielectric-dependent global hybrid on r²SCAN, whose 22.0% of exact exchange is the inverse of r²SCAN's optical permittivity. Each relaxed cell was searched for lower electronic states, with an open shell's net spin held. A strained one starts from the unstrained structure and magnetic order, so another form may come lower under strain. Dipoles come from the stress less the perfect supercell's, averaged over the defect's own symmetry. Charged formation energies have Kumagai and Oba's correction, with r²SCAN's static permittivity and its slope in the strain. Their dipoles take the band edge's own slope, in place of the program's estimated offset.", "known_error": "Against measurements, and as a share of their mean size, HSE06 missed the volumes of 12 dopants in Si, Ge, GaAs and diamond by 20% on average, the pressure shifts of 16 levels in Si, Ge, GaAs and InP by 19%, and the traceless dipoles of 6 defects in Si and diamond by 26%, with every clear sign right. Most of those levels' shifts are largely the band's own. No other host was checked, and so no oxide or nitride.", "definitions": "Strain and stress are positive in tension. The conventional cell's a lies along x and its b in the plane of x and y, and tensors are listed as xx, yy, zz, yz, xz and xy. The elastic dipole is minus the formation energy's slope in the strain, with the atoms' chemical potentials fixed. The relaxation volume is that energy's slope in the pressure, where 1 Å³ is 6.24 meV/GPa. It's the crystal's change of volume at a fixed number of sites. An atom's listed neighbours are only its nearest, and may leave out bonds that are over about a tenth longer. A charged defect's values depend on where its electrons go, and have the Fermi level tied to the valence band's top unless they name the conduction band. Where a strain splits either edge, dipoles and slopes take its mean, while the series takes the highest valence state and the lowest conduction one. Under biaxial strain the crystal is a film on the named plane with a free face, and under uniaxial stress a bar along the named direction with free sides, both by linear elasticity. The values hold only for the printed form and its copies under the host's symmetry. Any form on an unlike site or along an unlike bond wasn't strained, though it can lie close in energy and have slopes of the other sign.", "notes": ["At the charge +3: In the search this pair lay above its separated parts at every Fermi level, so it isn't bound, and would last only while they can't move.", "At the charge +2: In the search this pair lay above its separated parts at every Fermi level, so it isn't bound, and would last only while they can't move.", "By the search it can also take the charge -2, +5 and +6, at which it wasn't strained.", "All the methods share a supercell and k-point that needn't have the host's symmetry. Where an unpaired electron has nearly equal orbitals to choose from, that can pick one or turn the dipole.", "At a biaxial strain of +2% in HSE06, the charge +3 may have changed its form, as an atom moved 0.31 Å."], "host_crystal": {"space_group": "P2_1/c", "a_b_c_Å": {"HSE06": [5.127, 5.174, 5.302], "DD-r²SCAN": [5.102, 5.164, 5.274], "r²SCAN": [5.113, 5.182, 5.295]}, "β_in_HSE06_degrees": 99.6, "volume_per_atom_Å3": {"HSE06": 11.56, "DD-r²SCAN": 11.42, "r²SCAN": 11.53}, "bulk_modulus_GPa": {"HSE06": 209, "DD-r²SCAN": 202, "r²SCAN": 195}, "elastic_constants_in_HSE06_GPa": {"C11": 358, "C12": 180, "C13": 107, "C15": 45, "C22": 421, "C23": 174, "C25": -9, "C33": 305, "C35": 2, "C44": 97, "C46": -11, "C55": 101, "C66": 141}, "band_gap_eV": {"HSE06": 5.72, "DD-r²SCAN": 6.59, "r²SCAN": 4.59}, "gap_under_pressure_meV_per_GPa": {"HSE06": 0.4, "DD-r²SCAN": 7.8, "r²SCAN": 5.4}, "dipole_to_add_per_unit_charge_for_the_conduction_band_in_HSE06_eV": [0.9, 1.7, -2.1, 0.0, -2.7, 0.0]}, "states": [{"charge": 3, "net_spin_μB": 1, "structure_in_HSE06": {"point_group_within_0.04_Å": "1", "in_words": "One Li lies between the sites, with 3 O at 1.80 to 1.93 Å and 1 Hf at 2.60 Å. One N has 1 O at 1.37 Å, 1 Hf at 2.15 Å and 1 Hf at 2.31 Å, and lies 0.78 Å from a site of O, which in the perfect crystal has 3 neighbours at a mean 2.08 Å. The host's other largest moves are O by 0.76 Å and Hf by 0.35 Å. The largest moments, in μB, are 0.62 on N and 0.18 on O.", "nearest_atoms_Å": ["Li 0.33 0.72 0.83", "N -0.33 -0.68 -0.83", "O -0.60 0.57 -1.31", "O -0.40 -0.53 1.89", "O -0.92 2.03 0.94", "O 1.86 1.57 0.00", "Hf 1.54 0.13 -1.51", "Hf -1.81 -2.46 -0.97", "Hf 0.80 3.24 1.24"]}, "Bader_charges_and_volumes_in_HSE06": "Li +0.87 e and 2.5 Å³; N -0.57 e and 11.2 Å³; the perfect host's Hf +2.77 e and 9.8 Å³; the perfect host's O -1.39 e and 12.5 Å³", "elastic_dipole_eV": {"HSE06": [4.8, 11.8, 10.4, 1.4, 1.2, -2.1], "DD-r²SCAN": [3.1, 11.9, 6.8, 1.5, 1.5, -1.8], "r²SCAN": [3.5, 12.1, 6.9, 1.7, 0.9, -2.0]}, "relaxation_volume_Å3": {"HSE06": 6.2, "DD-r²SCAN": 4.1, "r²SCAN": 4.6}, "relaxation_volume_with_the_Fermi_level_at_the_conduction_band_Å3": {"HSE06": 6.4, "DD-r²SCAN": 7.8, "r²SCAN": 7.2}, "slopes_of_the_formation_energy": {"meV_per_%_of_biaxial_strain": {"(0 0 1)": {"HSE06": -66, "DD-r²SCAN": -81, "r²SCAN": -88}}, "meV_per_%_of_strain_under_uniaxial_stress": {"[1 0 0]": {"HSE06": 16, "DD-r²SCAN": 29, "r²SCAN": 23}}}}, {"charge": 2, "net_spin_μB": 0, "structure_in_HSE06": {"point_group_within_0.1_Å": "1", "in_words": "One Li lies between the sites, with 3 O at 1.77 to 1.93 Å. One N has 1 O at 1.50 Å and 3 Hf at 2.17 to 2.18 Å, and lies 0.55 Å from a site of O, which in the perfect crystal has 3 neighbours at a mean 2.08 Å. The host's other largest moves are O by 0.86 Å.", "nearest_atoms_Å": ["Li 0.32 -0.42 1.45", "N -0.29 0.46 -1.49", "O -0.15 0.99 -2.88", "O -0.92 0.84 1.36", "O -0.49 -1.62 2.53", "O 1.78 0.47 0.56", "Hf -1.74 1.67 -0.43", "Hf 1.24 -0.98 -0.99", "Hf -1.40 -0.65 -3.00"]}, "Bader_charges_and_volumes_in_HSE06": "Li +0.87 e and 2.6 Å³; N -1.00 e and 11.4 Å³", "elastic_dipole_eV": {"HSE06": [5.8, 9.9, 10.2, 1.9, 3.6, -2.3], "DD-r²SCAN": [5.7, 10.5, 9.2, 2.1, 3.6, -2.4], "r²SCAN": [5.9, 10.6, 9.2, 2.0, 3.4, -2.5]}, "relaxation_volume_Å3": {"HSE06": 6.0, "DD-r²SCAN": 5.5, "r²SCAN": 5.9}, "relaxation_volume_with_the_Fermi_level_at_the_conduction_band_Å3": {"HSE06": 6.1, "DD-r²SCAN": 8.0, "r²SCAN": 7.6}, "slopes_of_the_formation_energy": {"meV_per_%_of_biaxial_strain": {"(0 0 1)": {"HSE06": -50, "DD-r²SCAN": -64, "r²SCAN": -67}}, "meV_per_%_of_strain_under_uniaxial_stress": {"[1 0 0]": {"HSE06": 10, "DD-r²SCAN": 10, "r²SCAN": 8}}}}, {"charge": 0, "net_spin_μB": 0, "structure_in_HSE06": {"point_group_within_0.1_Å": "1", "in_words": "One N has 1 Li at 2.09 Å and 4 Hf at 2.14 to 2.22 Å, and lies on a site of O, which in the perfect crystal has 4 neighbours at a mean 2.20 Å. One Li lies between the sites, with 2 O at 1.79 to 1.87 Å, 1 N at 2.09 Å, 1 Hf at 2.41 Å and 1 Hf at 2.58 Å.", "nearest_atoms_Å": ["N -0.92 -0.45 0.20", "Li 0.91 0.47 -0.18", "O 1.86 -0.95 -0.72", "O 1.30 1.55 -1.66", "Hf -0.48 0.97 1.72", "Hf -2.51 -1.58 1.16", "Hf -2.08 0.52 -1.39", "Hf 0.06 -2.06 -0.98", "Hf 3.14 0.52 -1.49"]}, "Bader_charges_and_volumes_in_HSE06": "N -1.84 e and 13.2 Å³; Li +0.86 e and 2.6 Å³", "elastic_dipole_eV": {"HSE06": [5.3, 4.3, 3.9, 0.9, -4.4, -3.0], "DD-r²SCAN": [5.8, 4.4, 4.5, 0.9, -4.8, -3.1], "r²SCAN": [5.6, 4.3, 4.2, 0.8, -4.5, -3.0]}, "relaxation_volume_Å3": {"HSE06": 4.1, "DD-r²SCAN": 4.9, "r²SCAN": 4.8}, "slopes_of_the_formation_energy": {"meV_per_%_of_biaxial_strain": {"(0 0 1)": {"HSE06": -75, "DD-r²SCAN": -74, "r²SCAN": -73}}, "meV_per_%_of_strain_under_uniaxial_stress": {"[1 0 0]": {"HSE06": -53, "DD-r²SCAN": -62, "r²SCAN": -58}}}}], "levels": [{"transition": "(+3/+2)", "above_the_valence_band_eV": {"HSE06": 1.4, "DD-r²SCAN": 1.9, "r²SCAN": 0.72}, "growth_of_its_distance_from_the_valence_band_meV_per_GPa": {"HSE06": -2, "DD-r²SCAN": 9, "r²SCAN": 8}, "growth_of_its_distance_from_the_conduction_band_meV_per_GPa": {"HSE06": 2, "DD-r²SCAN": -1, "r²SCAN": -3}}, {"transition": "(+2/0)", "notes": ["These charges' lowest forms are different centres, on unlike sites. So this level and its shifts hold only if the defect can move from one to the other."], "above_the_valence_band_eV": {"HSE06": 1.45, "DD-r²SCAN": 1.82, "r²SCAN": 0.63}, "growth_of_its_distance_from_the_valence_band_meV_per_GPa": {"HSE06": -6, "DD-r²SCAN": -2, "r²SCAN": -3}, "growth_of_its_distance_from_the_conduction_band_meV_per_GPa": {"HSE06": 6, "DD-r²SCAN": 10, "r²SCAN": 9}}], "agreement_of_the_methods": "Each of the defect's volumes and slopes has 3 methods. Of the 14 that aren't close to zero, they differ on the sign of 1 (the shift of (+3/+2) from the valence band), and their range is a median 24% of the largest size. They differ on the order of the charges' volumes.", "series_in_HSE06": {"hydrostatic_pressure": {"volume_change_%": [-1.5, 0.0, 1.5], "pressure_GPa": [3.05, 0.0, -3.16], "band_gap_eV": [5.732, 5.718, 5.723], "charge_+3": {"change_in_formation_energy_meV": [87, 0, -150], "the_same_at_the_conduction_band_meV": [128, 0, -136], "mean_distance_from_Li_to_its_3_nearest_O_Å": [1.831, 1.846, 1.863], "mean_distance_from_N_to_its_1_nearest_O_Å": [1.373, 1.373, 1.373]}, "charge_+2": {"change_in_formation_energy_meV": [108, 0, -126], "the_same_at_the_conduction_band_meV": [136, 0, -116], "mean_distance_from_Li_to_its_3_nearest_O_Å": [1.821, 1.837, 1.851], "mean_distance_from_N_to_its_1_nearest_O_Å": [1.495, 1.497, 1.498]}, "charge_0": {"change_in_formation_energy_meV": [83, 0, -77], "mean_distance_from_N_to_its_1_nearest_Li_Å": [2.066, 2.087, 2.096], "mean_distance_from_Li_to_its_2_nearest_O_Å": [1.829, 1.833, 1.832]}, "(+3/+2)_above_the_valence_band_eV": [1.424, 1.403, 1.428], "(+2/0)_between_different_centres_above_the_valence_band_eV": [1.442, 1.454, 1.478]}, "biaxial_strain_on_(0 0 1)": {"strain_%": [-2.0, -1.0, 0.0, 1.0, 2.0], "stress_GPa": [-8.91, -4.41, 0.0, 4.24, 8.28], "volume_change_per_unit_strain": 1.08, "band_gap_eV": [5.882, 5.782, 5.718, 5.67, 5.63], "rise_of_the_valence_top_beyond_its_mean_slope_meV": [-37, -8, 0, -7, -28], "charge_+3": {"change_in_formation_energy_meV": [0, 35, 0, -120, -300], "the_same_at_the_conduction_band_meV": [492, 226, 0, -265, -564], "mean_distance_from_Li_to_its_3_nearest_O_Å": [1.844, 1.844, 1.846, 1.85, 1.857], "mean_distance_from_N_to_its_1_nearest_O_Å": [1.367, 1.371, 1.373, 1.37, 1.37]}, "charge_+2": {"change_in_formation_energy_meV": [13, 29, 0, -68, -165], "the_same_at_the_conduction_band_meV": [341, 157, 0, -165, -341], "mean_distance_from_Li_to_its_3_nearest_O_Å": [1.841, 1.84, 1.837, 1.838, 1.842], "mean_distance_from_N_to_its_1_nearest_O_Å": [1.485, 1.491, 1.497, 1.502, 1.507]}, "charge_0": {"change_in_formation_energy_meV": [164, 78, 0, -73, -144], "mean_distance_from_N_to_its_1_nearest_Li_Å": [2.022, 2.061, 2.087, 2.104, 2.109], "mean_distance_from_Li_to_its_2_nearest_O_Å": [1.815, 1.827, 1.833, 1.834, 1.831]}, "(+3/+2)_above_the_valence_band_eV": [1.416, 1.397, 1.403, 1.454, 1.538], "(+2/0)_between_different_centres_above_the_valence_band_eV": [1.53, 1.479, 1.454, 1.452, 1.465], "notes": ["At +1% and +2%, the two levels of the charge +2 are in reverse order, so these forms give it no stable range there, though another of its centres might."]}, "uniaxial_stress_along_[1 0 0]": {"strain_%": [-1.0, 0.0, 1.0], "stress_GPa": [-2.48, 0.0, 2.59], "volume_change_per_unit_strain": 0.49, "band_gap_eV": [5.737, 5.718, 5.7], "charge_+3": {"change_in_formation_energy_meV": [-31, 0, 7], "the_same_at_the_conduction_band_meV": [25, 0, -48], "mean_distance_from_Li_to_its_3_nearest_O_Å": [1.836, 1.846, 1.856], "mean_distance_from_N_to_its_1_nearest_O_Å": [1.37, 1.373, 1.374]}, "charge_+2": {"change_in_formation_energy_meV": [-12, 0, 8], "the_same_at_the_conduction_band_meV": [26, 0, -29], "mean_distance_from_Li_to_its_3_nearest_O_Å": [1.826, 1.837, 1.847], "mean_distance_from_N_to_its_1_nearest_O_Å": [1.493, 1.497, 1.501]}, "charge_0": {"change_in_formation_energy_meV": [54, 0, -52], "mean_distance_from_N_to_its_1_nearest_Li_Å": [2.053, 2.087, 2.127], "mean_distance_from_Li_to_its_2_nearest_O_Å": [1.831, 1.833, 1.835]}, "(+3/+2)_above_the_valence_band_eV": [1.422, 1.403, 1.403], "(+2/0)_between_different_centres_above_the_valence_band_eV": [1.487, 1.454, 1.424]}}, "run_times": ["HSE06 relaxation and search for lower states of the perfect supercell, in the DFT code (144 atoms): 42 s on one H200.", "HSE06 relaxation and search for lower states, in the DFT code, 3 runs (145 atoms): 45 to 48 s each on one H100.", "HSE06 relaxations and searches for lower states under strain of the perfect supercell, in the DFT code, 2 runs (144 atoms): 76 to 92 s each on one H200.", "HSE06 relaxations and searches for lower states under strain of the perfect supercell, in the DFT code (144 atoms): 138 s on one H100.", "HSE06 relaxations and searches for lower states under strain, in the DFT code, 3 runs (145 atoms): 319 to 362 s each on one H100.", "DD-r²SCAN relaxation and search for lower states of the perfect supercell, in the DFT code (144 atoms): 56 s on one H200.", "DD-r²SCAN relaxation and search for lower states, in the DFT code, 3 runs (145 atoms): 61 to 70 s each on one H100.", "r²SCAN relaxation and search for lower states of the perfect supercell, in the DFT code (144 atoms): 178 s on 16 vCPUs (AMD EPYC).", "r²SCAN relaxation and search for lower states, in the DFT code, 3 runs (145 atoms): 302 to 349 s each on 16 vCPUs (AMD EPYC)."]}